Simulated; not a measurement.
{"formula": "Li2As", "space_group": "P-62c", "property": "orbital make-up of the electronic states", "method": {"name": "r²SCAN, with Löwdin's projections of the states", "program": "our DFT code", "known_error": "In our tests on 61 crystals, our DFT code and VASP agreed within 0.05 eV on a centre and 1 point on a share nine times in ten, but another choice of orbitals often changes a share by 10 to 60% of itself, and typically moves a centre by 0.1 eV, or by 0.3 for an early metal's d and 0.7 for a metal's p."}, "notes": ["Our DFT code projects the states on free atoms' orbitals, made orthogonal by Löwdin's method, and our own script averages over energy, so counts and shares are approximate.", "A shell's centre is the mean energy of the middle 80% of its filled states, over all its element's atoms, and its marks are the means around their 10% and 90% points. Its count includes its share of the bonds, so a formally empty shell has one too.", "Energies are from the Fermi level, and states are counted down to −17 eV. A shell may have gaps between its marks, so its centre is a mean and needn't be a level. Weight in a distant band can pull a mark far out, and the centre too.", "Densities of states are of both spins, and are converged to about 5%, except beside narrow peaks and in dips. Those at the Fermi level are averaged over about 0.1 eV, so beside a steep edge they take in its tail.", "The rest of the states lies in shells that aren't named, such as most elements' outer s, or in no orbital, as between the atoms. Most metals' empty p shells aren't projected on, so their neighbours' counts and shares take in part of that weight."], "values": {"filled_shells": {"As 4s": {"electrons_per_atom": 1.7, "centre_eV": -10.38, "lower_mark_eV": -11.8, "upper_mark_eV": -7.5}, "As 4p": {"electrons_per_atom": 4.4, "centre_eV": -2.37, "lower_mark_eV": -4.1, "upper_mark_eV": -0.8}}, "states_at_the_fermi_level_per_eV_per_atom": 0.17, "mean_states_per_eV_per_atom_in_ranges_from_the_fermi_level": {"−1.5 to 0 eV": 0.3, "−0.3 to 0 eV": 0.22, "0 to 0.3 eV": 0.071, "0 to 1.5 eV": 0.073}, "shares_at_the_fermi_level_percent": {"As 4p": 92, "As 4s": 1, "the rest": 7}, "states_at_the_fermi_level_per_eV_per_atom_of_its_element": {"As 4s": 0.005, "As 4p": 0.47}}, "structure": {"cell": {"a": 7.348, "c": 6.003}, "sites": [["Li", "6g", 0.2885, 0, 0], ["Li", "6h", 0.011, 0.6327, 0.25], ["As", "2b", 0, 0, 0.25], ["As", "4f", "1/3", "2/3", 0.5351]], "relaxed_in": "r²SCAN", "starting_structure": "a guess, made by putting other elements into another crystal's structure, and relaxing or resizing it with learned potentials"}, "ground_state": {"method": "r²SCAN", "program": "our DFT code", "energy_above_hull_meV_per_atom": 0, "magnetic_order": "none"}, "notes_on_the_results": {"notes": ["Within 1.5 eV of the Fermi level the density of states, per eV and atom and averaged over about 0.1 eV, is highest (0.58) at −1.25 eV. It stays above half of that from −2.78 to −0.98 eV, which reaches beyond those 1.5 eV. Within 1.5 eV of the Fermi level it is lowest (0.021) at +0.40 eV."]}, "run_times": {"this_property": ["Our DFT code, r²SCAN single point with density of states (18 atoms, 6×6×6 k-mesh, 11×11×11 k-mesh for the density of states): 25 s on 16 vCPUs (Intel Xeon)."]}}